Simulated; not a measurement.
{"material": "Fm-3m CeO₂(111) on P-3m1 CaMg₂As₂(0001)", "family": "junctions of semiconductors and insulators", "design": {"substrate": "CaMg2As2", "film": "CeO2", "fit": 1}, "method": "One abrupt interface between two stoichiometric slabs in vacuum, at 0 K, with the film strained to the substrate. Indices are on the axes of each space group's standard setting. Each crystal was relaxed beforehand in r²SCAN+rVV10 in VASP. The learned potential PET-MAD ranked its faces and endings, and with D3 chose the arrangement, and but for magnetic metals and some other magnets set the film's thinning and inner displacements and each slab's far face, which DFT holds as they are. r²SCAN+rVV10 in our DFT code (PAW, 480 eV, dipole correction) relaxed up to 6 Å on each side of the interface, and the same atoms of each slab alone, for up to three pairs of endings. The values are those of the pair with the highest work of separation less the cost of its two cuts, which is the potential's less what the bare slabs gain in DFT. Band edges are those of the unstrained bulk crystals in HSE06, plus any spin–orbit shift from r²SCAN in VASP, lined up by the atoms' potentials in each slab's middle, and followed to the interface along any field there.", "check_against_measurements": {"summary": "The valence offsets were compared with published measurements on 103 pairs, whatever face was measured, and the conduction offsets on 40, many of them derived from measured gaps. They were 0.91 and 0.93 eV off (root mean square). Half of the valence offsets were within 0.38 eV, but 19 missed by over 1 eV, and the worst by 3.9 eV. Sorted afterwards, those with a face that is said to be made neutral by a partly filled plane, or with a warning of a field, did no better than predicting no change, and those with a gap of over 6 eV were about 1.2 eV off. The work and the dipole are unchecked. About a fifth of the library was added after this comparison: most of its magnets, ordered alloys and semimetals, every crystal of over 24 atoms, and those with Pr, Nd or a noble gas.", "properties": {"valence offset": {"bar": "missed, with a mean error in a change of 0.92 eV, against a bar of 0.35 and 1.76 for predicting no change", "least_change_taken_as_resolved": "0.95 eV"}, "conduction offset": {"bar": "missed, with a mean error in a change of 0.70 eV, against a bar of 0.35 and 1.42 for predicting no change", "least_change_taken_as_resolved": "0.95 eV"}}}, "warnings": ["Nothing tests how far the two crystals would react in time, or whether this interface could be grown. Other faces, endings or oxygen contents can give very different values."], "caution": "Some of these results are doubtful; see the notes after them.", "substrate": {"formula": "CaMg2As2", "space_group": "P-3m1", "lattice_lengths_A": [4.335, 4.335, 7.099], "face": "(0001)", "cells_in_the_ending": 1, "outer_planes_before_relaxing": "Mg, As at 0.8 Å, Ca at 2.6 Å", "on_the_relaxed_bare_face": "each element's outermost atom lies at a depth of 0.0 Å for Mg, 0.6 Å for As and 2.5 Å for Ca", "hse06_gap_eV": 1.84, "r2scan_rvv10_gap_without_spin_orbit_coupling_eV": 1.64, "spin_orbit_coupling_included": true, "bare_ionisation_energy_eV": 3.96, "bare_electron_affinity_eV": 2.12}, "film": {"formula": "CeO2", "space_group": "Fm-3m", "lattice_lengths_A": [5.422, 5.422, 5.422], "face": "(111)", "cells_in_the_ending": 1, "outer_planes_before_relaxing": "O, Ce at 0.8 Å, O at 1.6 Å", "on_the_relaxed_bare_face": "each element's outermost atom lies at a depth of 0.0 Å for O and 0.8 Å for Ce", "note": "The lattice lengths are the unstrained crystal's, and the bare levels the strained film's.", "hse06_gap_eV": 3.48, "r2scan_rvv10_gap_without_spin_orbit_coupling_eV": 2.23, "spin_orbit_coupling_included": true, "bare_ionisation_energy_eV": 7.42, "bare_electron_affinity_eV": 3.95}, "fit": "4 cells of CeO₂(111) on 3 of CaMg₂As₂(0001), with [1-10] along [1-100], in 48.8 Å² and 117 atoms; the film is strained by −2.1% and −2.1% in the plane and +2.6% along its normal", "values": {"valence_offset_eV": -2.86, "conduction_offset_eV": -1.22, "work_of_separation_J_per_m2": 0.86, "shortest_distance_across_A": 2.03, "interface_dipole_eV": 0.61, "alignment": "staggered (type II), with the lower conduction edge in CeO₂ and the higher valence edge in CaMg₂As₂"}, "standard_errors": {"valence_offset_eV": 0.2, "conduction_offset_eV": 0.2, "interface_dipole_eV": 0.2}, "definitions": {"valence_offset_eV": "The film's valence edge less the substrate's.", "conduction_offset_eV": "The film's conduction edge less the substrate's.", "work_of_separation_J_per_m2": "The energy to part the interface into two relaxed slabs, with the film still strained.", "shortest_distance_across_A": "The shortest distance between an atom of the substrate and one of the film.", "interface_dipole_eV": "How far joining raises the film's levels against the substrate's, from where a common vacuum level puts them.", "standard_errors": "Rough allowances for tied endings, a field in a slab, charge in r²SCAN's bands or a semimetal's gap on the k-mesh. They aren't statistical, and leave out the method's own error."}, "search": ["the learned potential PET-MAD, with D3's dispersion, relaxed 32 placings, and has a work of separation of 1.15 J/m² for this one", "CaMg₂As₂ ends, before relaxing and in one cell of its face, in Mg, As at 0.8 Å, Ca at 2.6 Å", "CeO₂ ends, before relaxing and in one cell of its face, in O, Ce at 0.8 Å, O at 1.6 Å"], "other_endings": [], "bonding": "shortest distance across 2.03 Å (O–Mg, the film's atom first); contacts within 1.17 times their covalent radii and 0.7 Å of both atoms' shortest: O–Mg 6.1 per nm² at 2.03 Å", "structure": {"cell_A": [[0.0, 7.509, 0.0], [-6.503, -3.755, 0.0], [0.0, 0.0, 53.76]], "symbols": "Mg As Ca As Mg Mg As Ca As Mg Mg As Ca As Mg Mg As Ca As Mg Mg As Ca As Mg Mg As Ca As Mg Mg As Ca As Mg Mg As Ca As Mg Mg As Ca As Mg O Ce O O Ce O O Ce O O Ce O O Ce O O Ce O O Ce O O Ce O O Ce O O Ce O O Ce O O Ce O O Ce O O Ce O O Ce O O Ce O O Ce O O Ce O O Ce O O Ce O O Ce O O Ce O O Ce O O Ce O", "substrate_atoms": 45, "positions_from_the_learned_potential_A": [[-2.17, 1.26, 7.41], [-4.34, 2.51, 8.03], [-4.33, 0.0, 9.87], [-2.17, 1.25, 11.61], [-4.34, 2.5, 12.43], [-2.17, 1.25, 14.34], [-4.34, 2.5, 15.15], [-4.34, -0.0, 16.93], [-2.17, 1.25, 18.71], [-4.34, 2.5, 19.53], [-2.17, 1.25, 21.43], [-4.34, 2.5, 22.21], [-4.31, -0.09, 24.04], [-2.17, 1.25, 25.56], [-4.35, 2.19, 26.62], [-4.34, -2.5, 7.41], [-0.0, 2.51, 8.03], [-6.5, -3.75, 9.87], [-4.34, 5.01, 11.61], [0.0, 2.5, 12.43], [-4.34, -2.5, 14.34], [0.0, 2.5, 15.15], [0.0, 0.0, 16.93], [-4.34, -2.5, 18.71], [0.0, 2.5, 19.53], [-4.34, -2.5, 21.43], [-6.5, -1.25, 22.21], [-6.43, -3.69, 24.04], [-4.34, 5.0, 26.04], [-0.26, 2.68, 26.62], [-0.0, 5.01, 7.41], [-2.17, -1.25, 8.03], [-2.16, 3.76, 9.87], [-6.5, 1.25, 11.61], [-2.17, 6.26, 12.43], [0.0, 5.01, 14.34], [-2.17, 6.26, 15.15], [-2.17, 3.75, 16.93], [0.0, 5.01, 18.71], [-2.17, 6.26, 19.53], [0.0, 5.01, 21.43], [-2.17, 6.25, 22.21], [-2.26, 3.78, 24.05], [-6.5, 1.25, 25.55], [-1.88, 6.4, 26.62], [-6.49, 1.26, 46.35], [-4.32, 1.26, 45.54], [-5.4, 3.14, 44.72], [-4.32, 1.26, 43.16], [-5.41, 3.14, 42.33], [-6.49, 1.26, 41.53], [-5.4, 3.14, 39.95], [-6.49, 1.26, 39.14], [-4.32, 1.26, 38.33], [-6.49, 1.26, 36.74], [-4.32, 1.26, 35.93], [-5.4, 3.14, 35.12], [-4.3, 1.26, 33.52], [-5.42, 3.13, 32.74], [-6.49, 1.26, 31.95], [-5.48, 3.08, 30.3], [-6.49, 1.26, 29.44], [-4.32, 1.44, 28.5], [-6.49, -2.5, 46.35], [-4.32, 5.01, 45.54], [-5.4, -0.62, 44.72], [-4.32, 5.01, 43.16], [-5.41, -0.62, 42.33], [-6.49, -2.49, 41.53], [-5.4, -0.62, 39.95], [-6.49, -2.49, 39.14], [-4.32, -2.49, 38.33], [-6.49, -2.49, 36.74], [-4.32, -2.49, 35.93], [-5.4, -0.61, 35.12], [-4.32, -2.49, 33.53], [-5.41, -0.6, 32.74], [-6.47, -2.48, 31.86], [-5.43, -0.52, 30.31], [-6.47, -2.52, 29.57], [-4.32, -2.49, 28.98], [-3.23, 3.14, 46.35], [-1.07, 3.14, 45.54], [-2.15, 5.02, 44.72], [-1.07, 3.14, 43.16], [-2.15, 5.02, 42.33], [-3.24, 3.14, 41.53], [-2.15, 5.02, 39.95], [-3.24, 3.14, 39.14], [-1.07, 3.14, 38.33], [-3.24, 3.14, 36.74], [-1.07, 3.14, 35.93], [-2.15, 5.02, 35.12], [-1.08, 3.12, 33.52], [-2.14, 5.01, 32.74], [-3.26, 3.15, 31.86], [-2.07, 4.98, 30.3], [-3.23, 3.17, 29.56], [-0.91, 3.04, 28.49], [-3.23, -0.62, 46.35], [-1.07, 6.89, 45.54], [-2.15, 1.26, 44.72], [-1.07, 6.89, 43.16], [-2.15, 1.26, 42.33], [-3.24, -0.62, 41.53], [-2.15, 1.26, 39.95], [-3.24, -0.61, 39.14], [-1.07, -0.61, 38.33], [-3.24, -0.62, 36.74], [-1.07, -0.61, 35.93], [-2.15, 1.26, 35.12], [-1.08, -0.6, 33.52], [-2.16, 1.26, 32.74], [-3.24, -0.63, 31.86], [-2.16, 1.26, 30.31], [-3.27, -0.62, 29.57], [-1.24, -0.71, 28.49]], "relaxed_positions_A": [[-2.17, 1.26, 7.41], [-4.34, 2.51, 8.03], [-4.33, 0.0, 9.87], [-2.17, 1.25, 11.61], [-4.34, 2.5, 12.43], [-2.17, 1.25, 14.34], [-4.34, 2.5, 15.15], [-4.34, 0.0, 16.93], [-2.17, 1.25, 18.71], [-4.34, 2.5, 19.53], [-2.17, 1.25, 21.43], [-4.34, 2.5, 22.22], [-4.33, -0.07, 24.03], [-2.16, 1.26, 25.53], [-4.33, 2.18, 26.64], [-4.34, -2.5, 7.41], [-0.0, 2.51, 8.03], [-6.5, -3.75, 9.87], [-4.34, 5.01, 11.61], [0.0, 2.5, 12.43], [-4.34, -2.5, 14.34], [0.0, 2.5, 15.15], [0.0, 0.0, 16.93], [-4.34, -2.5, 18.71], [0.0, 2.5, 19.53], [-4.34, -2.5, 21.43], [-6.5, -1.25, 22.22], [-6.44, -3.72, 24.03], [-4.33, 5.01, 26.07], [-0.29, 2.67, 26.64], [-0.0, 5.01, 7.41], [-2.17, -1.25, 8.03], [-2.16, 3.76, 9.87], [-6.5, 1.25, 11.61], [-2.17, 6.26, 12.43], [0.0, 5.01, 14.34], [-2.17, 6.26, 15.15], [-2.17, 3.75, 16.93], [0.0, 5.01, 18.71], [-2.17, 6.26, 19.53], [0.0, 5.01, 21.43], [-2.17, 6.26, 22.22], [-2.23, 3.79, 24.03], [-6.5, 1.26, 25.61], [-1.88, 6.43, 26.64], [-6.49, 1.26, 46.41], [-4.32, 1.26, 45.6], [-5.41, 3.14, 44.78], [-4.32, 1.26, 43.22], [-5.41, 3.14, 42.39], [-6.49, 1.26, 41.59], [-5.41, 3.14, 40.01], [-6.49, 1.26, 39.2], [-4.32, 1.26, 38.39], [-6.49, 1.26, 36.8], [-4.32, 1.26, 35.99], [-5.41, 3.14, 35.18], [-4.31, 1.26, 33.58], [-5.42, 3.13, 32.79], [-6.49, 1.26, 32.01], [-5.49, 3.07, 30.36], [-6.49, 1.26, 29.47], [-4.31, 1.45, 28.54], [-6.49, -2.5, 46.41], [-4.32, 5.01, 45.6], [-5.41, -0.62, 44.78], [-4.32, 5.01, 43.22], [-5.41, -0.62, 42.39], [-6.49, -2.5, 41.59], [-5.41, -0.62, 40.01], [-6.49, -2.49, 39.2], [-4.32, -2.49, 38.39], [-6.49, -2.5, 36.8], [-4.32, -2.49, 35.99], [-5.41, -0.62, 35.18], [-4.32, -2.49, 33.58], [-5.41, -0.6, 32.79], [-6.48, -2.48, 31.92], [-5.43, -0.51, 30.36], [-6.48, -2.51, 29.64], [-4.32, -2.49, 29.07], [-3.24, 3.13, 46.41], [-1.07, 3.13, 45.6], [-2.16, 5.01, 44.78], [-1.07, 3.13, 43.22], [-2.16, 5.01, 42.39], [-3.24, 3.14, 41.59], [-2.16, 5.01, 40.01], [-3.24, 3.14, 39.2], [-1.07, 3.14, 38.39], [-3.24, 3.14, 36.8], [-1.07, 3.14, 35.99], [-2.16, 5.02, 35.18], [-1.08, 3.12, 33.58], [-2.14, 5.01, 32.79], [-3.26, 3.14, 31.92], [-2.06, 4.98, 30.36], [-3.23, 3.16, 29.63], [-0.92, 3.03, 28.54], [-3.24, -0.62, 46.41], [-1.07, 6.89, 45.6], [-2.16, 1.26, 44.78], [-1.07, 6.89, 43.22], [-2.16, 1.26, 42.39], [-3.24, -0.62, 41.59], [-2.16, 1.26, 40.01], [-3.24, -0.62, 39.2], [-1.07, -0.62, 38.39], [-3.24, -0.62, 36.8], [-1.07, -0.62, 35.99], [-2.16, 1.26, 35.18], [-1.08, -0.6, 33.58], [-2.16, 1.26, 32.79], [-3.24, -0.63, 31.92], [-2.16, 1.26, 30.37], [-3.27, -0.62, 29.63], [-1.25, -0.7, 28.54]], "largest_force_eV_per_A": 0.031}, "notes_on_the_results": {"warnings": ["The slab of CaMg₂As₂ carries a field, by which its levels are put 0.15 eV higher at the interface than in its middle. The values are less sure for that.", "In r²SCAN's narrower gaps the two crystals' bands overlap, so charge that passes between them may make the offsets too small."]}, "run_times": ["structure search with the learned potential PET-MAD and D3 (117 atoms): 158 s on 16 vCPUs (AMD EPYC).", "r²SCAN+rVV10 potentials and edges of a bulk crystal in our DFT code (5 atoms): 8 s on 16 vCPUs (AMD EPYC).", "HSE06 band edges of a bulk crystal in our DFT code (5 atoms): 8 s on 16 vCPUs (AMD EPYC).", "r²SCAN+rVV10 potentials and edges of a bulk crystal in our DFT code (3 atoms): 14 s on 16 vCPUs (AMD EPYC).", "HSE06 band edges of a bulk crystal in our DFT code (3 atoms): 74 s on 16 vCPUs (AMD EPYC).", "r²SCAN+rVV10 relaxation of a slab in our DFT code, 2 runs (72 to 117 atoms): 858 to 15,522 s each on 16 vCPUs (AMD EPYC, Intel Xeon).", "r²SCAN+rVV10 single point of a slab in our DFT code, 2 runs (72 to 117 atoms): 265 to 2,759 s each on 16 vCPUs (AMD EPYC).", "r²SCAN+rVV10 relaxation of a slab in our DFT code (45 atoms): 62 s on 16 vCPUs (AMD EPYC).", "r²SCAN+rVV10 single point of a slab in our DFT code (45 atoms): 32 s on 16 vCPUs (AMD EPYC)."]}